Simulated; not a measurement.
{"formula": "Cu3GaCr8Se16", "space_group": "R3m", "property": "magnetic ground state among collinear orders", "method": {"name": "r²SCAN", "program": "dft", "known_error": "On metals of V to Ni other than oxides and halides in our tests, it told rightly whether a magnet has a net moment or is an antiferromagnet in 82 of 96, made strong magnets' net moments 14% too large on average, and gave moments to 13 of 22 that have no magnetic order. Its competing phases and elements may have used any of our builds. Put on one zero, their energies agreed within 0.13 meV per atom in nine of ten, but about one magnetic run in fifty ended in another state."}, "notes": ["The moments are spins alone, and a site's is that within a sphere whose radius is about 0.4 of its atom's shortest bond.", "A label such as Cu1 counts that element's sites, in the structure's order.", "The polarisation is averaged over about 0.1 eV.", "Moments that are too large can reverse the polarisation's sign, as they do in iron.", "In our tests r²SCAN made most magnetic metals' net moments too large, a few by over half. A weak moment can be several times too large, and even a large one may not be real.", "Without a U, r²SCAN can turn an insulating sulfide or selenide with moments into a metal, as r²SCAN did GaV₄S₈ in our tests, though most such metals had no gap in HSE06 either."], "caution": "Some of these results are doubtful; see the notes after them.", "values": {"magnetic_order": "ferromagnetic", "kind_of_order_is_decided_in_this_method": true, "net_moment_μB_per_formula_unit": 22.38, "magnetisation_T": 0.46, "site_moments_μB": {"Cu1": -0.13, "Cu2": -0.17, "Cu3": -0.15, "Cr1": 2.88, "Cr2": 2.91, "Cr3": 2.88, "Cr4": 2.89, "Se1": -0.13, "Se2": -0.14, "Se3": -0.1, "Se4": -0.12, "Se5": -0.08, "Se6": -0.15, "Se7": -0.13, "Se8": -0.14}, "spin_polarisation_at_fermi_level_percent": 65, "list_of_orders": [{"order": "parallel spins", "energy_meV_per_magnetic_atom": 0}, {"order": "spins opposed in none of the Cr1–Cr4 pairs at 3.62 Å, none of the Cr2–Cr4 pairs at 3.65 Å and all of the Cr1–Cr3 pairs at 3.83 Å", "energy_meV_per_magnetic_atom": 6.2}, {"order": "spins opposed in all of the Cr1–Cr4 pairs at 3.62 Å, none of the Cr2–Cr4 pairs at 3.65 Å and none of the Cr1–Cr3 pairs at 3.83 Å", "energy_meV_per_magnetic_atom": 13.5}]}, "structure": {"cell": {"a": 7.384, "c": 36.103}, "sites": [["Cu", "3a", 0, 0, 0], ["Cu", "3a", 0, 0, 0.1251], ["Cu", "3a", 0, 0, 0.5003], ["Ga", "3a", 0, 0, 0.625], ["Cr", "3a", 0, 0, 0.3151], ["Cr", "3a", 0, 0, 0.8116], ["Cr", "9b", 0.1632, 0.8368, 0.8944], ["Cr", "9b", 0.1645, 0.8355, 0.3967], ["Se", "3a", 0, 0, 0.1914], ["Se", "3a", 0, 0, 0.4344], ["Se", "3a", 0, 0, 0.6922], ["Se", "3a", 0, 0, 0.9334], ["Se", "9b", 0.1545, 0.8455, 0.2693], ["Se", "9b", 0.1574, 0.8426, 0.7695], ["Se", "9b", 0.1761, 0.8239, 0.0227], ["Se", "9b", 0.1768, 0.8232, 0.5213]], "relaxed_in": "r²SCAN", "starting_structure": "a guess, made by putting other elements into another crystal's structure, and relaxing or resizing it with learned potentials"}, "ground_state": {"method": "r²SCAN", "program": "dft", "energy_above_hull_meV_per_atom": 2}, "notes_on_the_results": {"notes": ["By their coarse meshes of k-points, the list's energies can be several meV off.", "This is the lowest state found from 20 collinear starts. The list's distances and energies, per Cr, are from rougher runs with fewer k-points, on the structure relaxed from parallel spins. With the two compared states relaxed and with the full k-points, the best other state of short period (spins opposed in all of the Cr1–Cr4 pairs at 3.62 Å, none of Cr2–Cr4 at 3.65 Å and all of Cr1–Cr3 at 3.83 Å) lies 16.8 meV per Cr higher. An order that turns over less often, as with two layers up and two down, or unevenly, as with one spin in four, lies closer to parallel spins, at +6.1 meV per Cr with the full k-points, but isn't counted as the best other state. At least one more order whose period is longer than the shortest in its direction lies closer too, and isn't counted either. The list leaves out further states, from +17.8 up.", "It isn't a half-metal: the minority spin has a gap of 0.25 eV, but the Fermi level lies 0.18 eV below it."]}}